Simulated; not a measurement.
{"series": "Core-level shifts of the host's atoms around an interstitial guest next to a vacancy of P in zinc-blende InP", "what_changes": "the guest and the charge, and with them at times the shape or the kind of site", "about": "These values are gathered from the members' own records, and the series may have further members that aren't given here. A pair of members is compared in the methods that have both. The methods disagree on it if two put it in opposite orders, each by more than any stated margin, and it's otherwise too close to tell if one is within that margin. Signs are counted likewise. A percentage is null where the mean size is within the margin. Agreement between methods doesn't show that they're right.", "quantities": [{"quantity": "the In 3d shift of the defect's own In, or else of the one whose bonds it changes most, or if our count of bonds finds none, of the one within 5.5 Å that has the largest initial-state shift, against its own site in the perfect crystal (or, if it's on none, the mean of the sites), in eV", "methods_and_checks": ["Each is a ΔSCF shift in VASP, with a whole core hole, on r²SCAN's structure in a cell of 216 sites, and is positive for a higher binding energy. A small v is a vacancy. This method missed its lab check: r²SCAN's shifts of hosts' atoms were a mean 56% off those measured for the same bonds at surfaces, at interfaces and in films, mostly too large at charged defects and too small at neutral ones, and its shifts of guests were 89% off. That of Si–H in silicon had the wrong sign, and no metal's line was checked. With one k-point, atoms that should be alike beside a deep defect in silicon can differ in their places and shifts, and the most shifted of them is the one given. This host's narrow gap probably gives it the same error."], "members": [{"member": "v_P–H_i(+2)", "note": "The In is on or near a site of its own, 1.9 Å from the nearest part of the defect, and has 1 H at 1.86 Å and 3 P at 2.56 Å.", "r²SCAN": 0.53, "HSE06": 0.55, "PBEsol": 0.49}, {"member": "v_P–H_i(0)", "note": "The In is on or near a site of its own, 2.2 Å from the nearest part of the defect, and has 3 P at 2.59 to 2.72 Å and 1 In at 3.07 Å. Another In shifts the other way, by +0.31 eV in r²SCAN.", "r²SCAN": -0.19, "HSE06": -0.15, "PBEsol": -0.19}], "agreement": {"margin": 0.1, "all methods": {"on_each_member's_sign": {"agree": 2, "disagree": 0}, "on_each_pair's_order": {"agree": 1, "disagree": 0}}, "HSE06 against r²SCAN": {"on_each_member's_sign": {"agree": 2, "disagree": 0}, "on_each_pair's_order": {"agree": 1, "disagree": 0}, "mean_difference": 0.03, "mean_absolute_difference_as_percent_of_the_mean_size": 8.3, "mean_absolute_difference_in_changes_between_members_as_percent_of_their_mean_size": 2.8}, "PBEsol against r²SCAN": {"on_each_member's_sign": {"agree": 2, "disagree": 0}, "on_each_pair's_order": {"agree": 1, "disagree": 0}, "mean_difference": -0.02, "mean_absolute_difference_as_percent_of_the_mean_size": 5.6, "mean_absolute_difference_in_changes_between_members_as_percent_of_their_mean_size": 5.6}}}, {"quantity": "the P 2p shift of any P that is bonded to H, or else of the defect's own P, or else of the one whose bonds it changes most, or if our count of bonds finds none, of the one within 5.5 Å that has the largest initial-state shift, against its own site in the perfect crystal (or, if it's on none, the mean of the sites), in eV", "methods_and_checks": ["Each is a ΔSCF shift in VASP, with a whole core hole, on r²SCAN's structure in a cell of 216 sites, and is positive for a higher binding energy. A small v is a vacancy. This method missed its lab check: r²SCAN's shifts of hosts' atoms were a mean 56% off those measured for the same bonds at surfaces, at interfaces and in films, mostly too large at charged defects and too small at neutral ones, and its shifts of guests were 89% off. That of Si–H in silicon had the wrong sign, and no metal's line was checked. In our tests on a few gas molecules, the frozen core of this PAW file for P made P 2p shifts about 8% larger than all-electron ΔSCF's in PySCF. With one k-point, atoms that should be alike beside a deep defect in silicon can differ in their places and shifts, and the most shifted of them is the one given. This host's narrow gap probably gives it the same error."], "members": [{"member": "v_P–H_i(+2)", "note": "The P is on or near a site of its own, 4.2 Å from the nearest part of the defect, and has 4 In at 2.51 to 2.60 Å. It was chosen for its initial-state shift.", "r²SCAN": 0.62, "HSE06": 0.65, "PBEsol": 0.58}, {"member": "v_P–H_i(0)", "note": "The P is on or near a site of its own, 4.0 Å from the nearest part of the defect, and has 4 In at 2.57 to 2.60 Å. It was chosen for its initial-state shift.", "r²SCAN": 0.12, "HSE06": 0.13, "PBEsol": 0.11}], "agreement": {"margin": 0.1, "all methods": {"on_each_member's_sign": {"agree": 2, "disagree": 0}, "on_each_pair's_order": {"agree": 1, "disagree": 0}}, "HSE06 against r²SCAN": {"on_each_member's_sign": {"agree": 2, "disagree": 0}, "on_each_pair's_order": {"agree": 1, "disagree": 0}, "mean_difference": 0.02, "mean_absolute_difference_as_percent_of_the_mean_size": 5.4, "mean_absolute_difference_in_changes_between_members_as_percent_of_their_mean_size": 4.0}, "PBEsol against r²SCAN": {"on_each_member's_sign": {"agree": 2, "disagree": 0}, "on_each_pair's_order": {"agree": 1, "disagree": 0}, "mean_difference": -0.025, "mean_absolute_difference_as_percent_of_the_mean_size": 6.8, "mean_absolute_difference_in_changes_between_members_as_percent_of_their_mean_size": 6.0}}}]}